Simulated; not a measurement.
{"property": "how strain changes a point defect's energies", "host": "wurtzite AlN", "formula": "AlN", "defect": "Be on a site of Al paired with Y on a site of Al", "symbol": "Be_Al–Y_Al", "method": "Plane-wave PAW DFT, in a supercell of 300 sites with one k-point at Γ, Gaussian smearing of 0.01 eV and no symmetry, at 0 K and without vibrations, dispersion or spin–orbit coupling. Each charge starts from its own lowest site, structure and spin, which a search of many sites, rebonded shapes and random moves had found in r²SCAN and HSE06, without strain and with an older build. HSE06 relaxed the atoms to 0.005 eV/Å without strain, and to 0.01 at each strain of the series. DD-r²SCAN and r²SCAN each moved the atoms again, without strain. Each method has its own lattice and elastic constants, and its cutoff's middle is 510 eV in HSE06, 570 eV in DD-r²SCAN and 570 eV in r²SCAN. DD-r²SCAN is a dielectric-dependent global hybrid on r²SCAN, whose 23.6% of exact exchange is the inverse of r²SCAN's optical permittivity. G₀W₀ gives only the slope of the host's gap, on r²SCAN's orbitals and lattice and among 6×6×2 k-points, and warned that its gap or screening isn't converged. Each relaxed cell was searched for lower electronic states, with an open shell's net spin held. A strained one starts from the unstrained structure and magnetic order, so another form may come lower under strain. Dipoles come from the stress less the perfect supercell's, averaged over the defect's own symmetry. Charged formation energies have Kumagai and Oba's correction, with r²SCAN's static permittivity and its slope in the strain. Their dipoles take the band edge's own slope, in place of the program's estimated offset.", "known_error": "Against measurements, and as a share of their mean size, HSE06 missed the volumes of 12 dopants in Si, Ge, GaAs and diamond by 20% on average, the pressure shifts of 16 levels in Si, Ge, GaAs and InP by 19%, and the traceless dipoles of 6 defects in Si and diamond by 26%, with every clear sign right. Most of those levels' shifts are largely the band's own. No other host was checked, and so no oxide or nitride.", "definitions": "Strain and stress are positive in tension. The conventional cell's a lies along x and its b in the plane of x and y, and tensors are listed as xx, yy, zz, yz, xz and xy. The elastic dipole is minus the formation energy's slope in the strain, with the atoms' chemical potentials fixed. The relaxation volume is that energy's slope in the pressure, where 1 Å³ is 6.24 meV/GPa. It's the crystal's change of volume at a fixed number of sites. An atom's listed neighbours are only its nearest, and may leave out bonds that are over about a tenth longer. A charged defect's values depend on where its electrons go, and have the Fermi level tied to the valence band's top unless they name the conduction band. Where a strain splits either edge, dipoles and slopes take its mean, while the series takes the highest valence state and the lowest conduction one. Under biaxial strain the crystal is a film on the named plane with a free face, and under uniaxial stress a bar along the named direction with free sides, both by linear elasticity. Slopes are for the printed orientation under each equivalent plane or direction. The series takes at each sign the one that lowers the energy most, as if the defect could turn. Each charge is oriented and turned by itself, so the difference of two charges' printed slopes needn't be a level's. The values hold only for the printed form and its copies under the host's symmetry. Any form on an unlike site or along an unlike bond (basal instead of along c, or the reverse) wasn't strained, though it can lie close in energy and have slopes of the other sign.", "notes": ["By the search it can also take the charge +1, at which it wasn't strained."], "host_crystal": {"space_group": "P6_3mc", "a_b_c_Å": {"HSE06": [3.105, 3.105, 4.968], "DD-r²SCAN": [3.094, 3.094, 4.951], "r²SCAN": [3.107, 3.107, 4.979]}, "volume_per_atom_Å3": {"HSE06": 10.37, "DD-r²SCAN": 10.26, "r²SCAN": 10.41}, "bulk_modulus_GPa": {"HSE06": 212, "DD-r²SCAN": 220, "r²SCAN": 210}, "elastic_constants_in_HSE06_GPa": {"C11": 406, "C12": 140, "C13": 110, "C33": 381, "C44": 123, "C66": 133}, "band_gap_eV": {"HSE06": 5.62, "DD-r²SCAN": 6.79, "r²SCAN": 4.91}, "gap_under_pressure_meV_per_GPa": {"HSE06": 43.7, "DD-r²SCAN": 43.8, "r²SCAN": 42.1, "G₀W₀": 47.5}, "dipole_to_add_per_unit_charge_for_the_conduction_band_in_HSE06_eV": [12.2, 12.2, 4.4, 0.0, 0.0, 0.0]}, "states": [{"charge": 0, "net_spin_μB": 1, "structure_in_HSE06": {"point_group_within_0.04_Å": "1", "in_words": "One Be has 4 N at 1.79 to 1.82 Å, and lies 0.15 Å from a site of Al, which in the perfect crystal has 4 neighbours at a mean 1.89 Å. One Y has 4 N at 2.13 to 2.19 Å, 1 N at 2.85 Å, 1 Be at 3.05 Å and 2 Al at 3.05 to 3.07 Å, and lies 0.22 Å from a site of Al, which in the perfect crystal has 4 neighbours at a mean 1.89 Å. The host's other largest moves are N by 0.51 Å. The largest moments, in μB, are 0.58 on N and 0.14 on N.", "nearest_atoms_Å": ["Y 0.79 -1.30 -0.09", "Be -0.79 1.30 0.09", "N -0.68 2.96 -0.56", "N -0.69 1.21 1.87", "N -2.18 0.33 -0.54", "N 0.78 0.81 -0.69", "N -0.89 -2.49 -0.63", "N 2.56 -2.45 -0.61", "N 0.86 -1.47 2.10", "N 0.85 -1.44 -2.94", "Al 0.84 0.44 -2.59", "Al -0.76 -2.40 -2.50"]}, "Bader_charges_and_volumes_in_HSE06": "Be +1.71 e and 1.7 Å³; Y +2.01 e and 12.7 Å³; the perfect host's Al +2.48 e and 3.7 Å³; the perfect host's N -2.48 e and 17.0 Å³", "elastic_dipole_eV": {"HSE06": [9.8, 10.2, 7.4, -1.7, 0.1, 2.5], "DD-r²SCAN": [10.7, 11.3, 8.1, -1.7, 0.1, 2.3], "r²SCAN": [9.9, 10.6, 7.7, -1.7, 0.1, 2.7]}, "relaxation_volume_Å3": {"HSE06": 6.8, "DD-r²SCAN": 7.2, "r²SCAN": 7.1}, "slopes_of_the_formation_energy": {"meV_per_%_of_biaxial_strain": {"(0 0 1)": {"HSE06": -157, "DD-r²SCAN": -174, "r²SCAN": -162}}, "meV_per_%_of_strain_under_uniaxial_stress": {"[1 0 0]": {"HSE06": -53, "DD-r²SCAN": -58, "r²SCAN": -54}, "[1 1 0]": {"HSE06": -86, "DD-r²SCAN": -89, "r²SCAN": -90}, "[0 1 0]": {"HSE06": -29, "DD-r²SCAN": -38, "r²SCAN": -31}}}}, {"charge": -1, "net_spin_μB": 0, "structure_in_HSE06": {"point_group_within_0.1_Å": "m", "in_words": "One Y has 4 N at 2.12 to 2.25 Å, 1 N at 2.74 Å, 1 Be at 2.95 Å and 2 Al at 3.00 Å, and lies 0.21 Å from a site of Al, which in the perfect crystal has 4 neighbours at a mean 1.89 Å. One Be has 3 N at 1.74 to 1.79 Å and 1 N at 2.02 Å, and lies 0.17 Å from a site of Al, which in the perfect crystal has 4 neighbours at a mean 1.89 Å. The host's other largest moves are N by 0.35 Å, N by 0.30 Å and N by 0.30 Å.", "nearest_atoms_Å": ["Be 0.00 -0.95 -1.13", "Y 0.00 0.95 1.13", "N 0.00 -1.11 0.60", "N 1.52 -1.68 -1.74", "N -1.52 -1.68 -1.74", "N 0.00 1.00 -1.61", "N 1.80 2.04 0.65", "N -1.80 2.04 0.65", "N 0.00 1.00 3.38", "Al 1.60 1.93 -1.21", "Al -1.60 1.93 -1.21"]}, "Bader_charges_and_volumes_in_HSE06": "Y +2.00 e and 12.5 Å³; Be +1.72 e and 1.7 Å³", "elastic_dipole_eV": {"HSE06": [16.8, 18.7, 0.4, -0.9, 0.0, 0.0], "DD-r²SCAN": [17.9, 20.0, 0.9, -0.9, 0.0, 0.0], "r²SCAN": [16.9, 18.8, 0.5, -0.8, 0.0, 0.0]}, "relaxation_volume_Å3": {"HSE06": 8.5, "DD-r²SCAN": 8.8, "r²SCAN": 8.7}, "relaxation_volume_with_the_Fermi_level_at_the_conduction_band_Å3": {"HSE06": 1.5, "DD-r²SCAN": 1.8, "r²SCAN": 1.9}, "slopes_of_the_formation_energy": {"meV_per_%_of_biaxial_strain": {"(0 0 1)": {"HSE06": -353, "DD-r²SCAN": -374, "r²SCAN": -353}}, "meV_per_%_of_strain_under_uniaxial_stress": {"[1 0 0]": {"HSE06": -113, "DD-r²SCAN": -119, "r²SCAN": -114}, "[1 1 0], [0 1 0]": {"HSE06": -132, "DD-r²SCAN": -140, "r²SCAN": -132}}}}], "levels": [{"transition": "(0/-1)", "notes": ["These charges' lowest forms are different centres, on unlike sites, along unlike axes or with their parts exchanged. So this level and its shifts hold only if the defect can move from one to the other."], "above_the_valence_band_eV": {"HSE06": 1.13, "DD-r²SCAN": 1.67, "r²SCAN": 0.7}, "growth_of_its_distance_from_the_valence_band_meV_per_GPa": {"HSE06": 11, "DD-r²SCAN": 10, "r²SCAN": 10}, "growth_of_its_distance_from_the_conduction_band_meV_per_GPa": {"HSE06": 33, "DD-r²SCAN": 34, "r²SCAN": 32}}], "agreement_of_the_methods": "Each of the defect's volumes and slopes has 3 methods. Of the 12 that aren't close to zero, they agree on every sign, and their range is a median 6% of the largest size. They agree on the order of the charges' volumes.", "series_in_HSE06": {"hydrostatic_pressure": {"volume_change_%": [-1.5, 0.0, 1.5], "pressure_GPa": [3.27, 0.0, -3.08], "band_gap_eV": [5.761, 5.623, 5.485], "charge_0": {"change_in_formation_energy_meV": [134, 0, -135], "mean_distance_from_Be_to_its_4_nearest_N_Å": [1.787, 1.8, 1.814], "mean_distance_from_Y_to_its_4_nearest_N_Å": [2.164, 2.173, 2.181]}, "charge_-1": {"change_in_formation_energy_meV": [168, 0, -169], "mean_distance_from_Y_to_its_4_nearest_N_Å": [2.166, 2.175, 2.184], "mean_distance_from_Be_to_its_3_nearest_N_Å": [1.763, 1.771, 1.778]}, "(0/-1)_between_different_centres_above_the_valence_band_eV": [1.165, 1.131, 1.098]}, "biaxial_strain_on_(0 0 1)": {"strain_%": [-2.0, -1.0, 0.0, 1.0, 2.0], "stress_GPa": [-10.51, -5.05, 0.0, 4.65, 8.92], "volume_change_per_unit_strain": 1.42, "band_gap_eV": [6.014, 5.84, 5.623, 5.405, 5.189], "rise_of_the_valence_top_beyond_its_mean_slope_meV": [28, -2, 0, -4, -15], "charge_0": {"change_in_formation_energy_meV": [274, 148, 0, -165, -344], "mean_distance_from_Be_to_its_4_nearest_N_Å": [1.776, 1.788, 1.8, 1.813, 1.826], "mean_distance_from_Y_to_its_4_nearest_N_Å": [2.154, 2.163, 2.173, 2.183, 2.193]}, "charge_-1": {"change_in_formation_energy_meV": [639, 346, 0, -360, -738], "mean_distance_from_Y_to_its_4_nearest_N_Å": [2.151, 2.162, 2.175, 2.189, 2.207], "mean_distance_from_Be_to_its_3_nearest_N_Å": [1.766, 1.77, 1.771, 1.765, 1.749]}, "(0/-1)_between_different_centres_above_the_valence_band_eV": [1.496, 1.33, 1.131, 0.936, 0.737]}, "uniaxial_stress_along_[1 0 0]_unless_another_is_named": {"strain_%": [-1.0, 0.0, 1.0], "stress_GPa": [-3.53, 0.0, 3.35], "volume_change_per_unit_strain": 0.51, "band_gap_eV": [5.698, 5.623, 5.544], "charge_0": {"direction": ["[0 1 0]", null, "[1 1 0]"], "change_in_formation_energy_meV": [20, 0, -91], "mean_distance_from_Be_to_its_4_nearest_N_Å": [1.796, 1.8, 1.804], "mean_distance_from_Y_to_its_4_nearest_N_Å": [2.17, 2.173, 2.178]}, "charge_-1": {"direction": ["[1 0 0]", null, "[1 1 0]"], "change_in_formation_energy_meV": [109, 0, -137], "mean_distance_from_Y_to_its_4_nearest_N_Å": [2.171, 2.175, 2.181], "mean_distance_from_Be_to_its_3_nearest_N_Å": [1.762, 1.771, 1.764]}, "(0/-1)_between_different_centres_above_the_valence_band_eV": [1.22, 1.131, 1.085]}}, "run_times": ["HSE06 relaxation and search for lower states of the perfect supercell, in the DFT code (300 atoms): 30 s on one H100.", "HSE06 relaxation and search for lower states, in the DFT code, 2 runs (300 atoms): 34 to 35 s each on one H100.", "HSE06 relaxations and searches for lower states under strain of the perfect supercell, in the DFT code, 5 runs (300 atoms): 50 to 97 s each on one H200.", "HSE06 relaxations and searches for lower states under strain, in the DFT code, 2 runs (300 atoms): 202 to 248 s each on one H100.", "DD-r²SCAN relaxation and search for lower states of the perfect supercell, in the DFT code (300 atoms): 43 s on one H200.", "DD-r²SCAN relaxation and search for lower states, in the DFT code, 2 runs (300 atoms): 52 to 53 s each on one H100.", "r²SCAN relaxation and search for lower states of the perfect supercell, in the DFT code (300 atoms): 66 s on 16 vCPUs (AMD EPYC).", "r²SCAN relaxation and search for lower states, in the DFT code, 2 runs (300 atoms): 188 s each on 16 vCPUs (AMD EPYC 9755, Intel Xeon 6975P-C)."]}